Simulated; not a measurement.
{"formula": "Y8MgNi2Al", "space_group": "Imm2", "property": "Bader charges", "method": {"name": "r²SCAN, with Bader's analysis of the density", "program": "our DFT code", "known_error": "In our tests on over 100 crystals, our DFT code's and VASP's mean charges of an element differed by 0.01 e in the median, and by about 0.3 e at most, in perchlorates, where our DFT code's match a calculation with all the electrons."}, "notes": ["Sites are numbered by element in the order of the structure's list, and are given only where an element's atoms differ by 0.05 e or more.", "A Bader charge is not an oxidation state: in a salt it's usually smaller, and in an alloy it also counts how the atoms share the space.", "Our own script averages the atoms' charges, and gives any maximum of the density on a bond between two like atoms of a non-metal or metalloid to those atoms.", "Electrons between the atoms, as in an electride, count as an atom's unless the density has a maximum there."], "structure": {"cell": {"a": 9.544, "b": 9.646, "c": 13.546}, "sites": [["Y", "2a", 0, 0, 0], ["Y", "2a", 0, 0, 0.3739], ["Y", "2b", 0, 0.5, 0.1229], ["Y", "2b", 0, 0.5, 0.7449], ["Y", "4c", 0.1944, 0, 0.7852], ["Y", "4d", 0, 0.1993, 0.5893], ["Y", "8e", 0.1878, 0.1843, 0.1851], ["Y", "8e", 0.1887, 0.3104, 0.937], ["Mg", "4d", 0, 0.3463, 0.3637], ["Ni", "4c", 0.2142, 0, 0.5788], ["Ni", "4d", 0, 0.2155, 0.795], ["Al", "4c", 0.3424, 0, 0.0201]], "relaxed_in": "r²SCAN", "starting_structure": "a guess, made by putting other elements into another crystal's structure, and relaxing or resizing it with learned potentials"}, "values": {"mean_charges_e": {"Y": 1.0, "Mg": -0.49, "Ni": -2.49, "Al": -2.31}, "charges_of_unlike_sites_e": {"Y1": 0.42, "Y2": 0.79, "Y3": 0.93, "Y4": 1.22, "Y5": 1.25, "Y6": 1.27, "Y7": 0.75, "Y8": 1.14}, "mean_basin_volumes_Å3": {"Y": 22.6, "Mg": 25.8, "Ni": 31.7, "Al": 40.0}, "electrons_outside_the_atoms_per_formula_unit": 0.21}, "ground_state": {"method": "r²SCAN", "program": "our DFT code", "energy_above_hull_meV_per_atom": 0, "magnetic_order": "none"}, "notes_on_the_results": {"notes": ["The density has maxima away from the nuclei, whose 0.21 electrons per formula unit belong to no atom."]}, "run_times": {"this_property": ["Our DFT code, r²SCAN single point with Bader charges (24 atoms, 144 k-points): 54 s on 16 vCPUs (AMD EPYC)."]}}